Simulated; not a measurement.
{"what": "One F atom of 25 eV hits bare Si(100), with buckled dimers (p(2×2)), along the normal, as an ion from a plasma would", "aimed_at": "point 1 of an evenly scattered sequence", "series": "Other records change one of the energy, the projectile, the angle, the aim and the surface.", "method": "Born–Oppenheimer dynamics on r²SCAN forces from plane-wave PAW DFT in VASP, at a cutoff of 400 eV, with the PAW files Si_GW, H_GW and F_GW_new, the Γ point, Gaussian smearing of 0.08 eV and no dipole correction. Our script moved the atoms by velocity Verlet, with a varying time step. The slab was relaxed in r²SCAN, to forces of 0.04 eV/Å, and starts at rest, with no thermal or zero-point motion. The F arrives as a neutral atom with 25 eV far from the surface, and stands for an ion that has been neutralised on its way in. It starts spin-polarised, and the total spin is free to change. The atoms at the slab's back are on weak springs, with friction and a mass of at least 16 daltons, so that they take up the shock as a deep solid would. Atoms over 6.1 Å to the side of the first contact have a weaker friction, which takes up what would have spread sideways, unless the projectile has touched them or they're off their sites. Spin-polarised states are tried as atoms come loose. They're also tried every 70 steps while a bond is broken. If a trial's state is lower, and the atom or group that gains the moment is loose, that gets the difference back as motion, having been pulled back by too high a state. Otherwise the difference is lost. Whatever comes clear of the slab is taken out of the cell, and its energy is corrected for the rest of its way by calculating it and the slab apart. The run ends 60 fs after the last atom had 1 eV or was on its way out, or at a limit of time or steps. It goes on for up to 510 fs after the hardest collision while a halogen, or a projectile heavier than He, is driven in and most of the energy is potential, since it may then rebound. This one first stopped at 348 fs, and was continued in case a displaced atom had been slow only at its turning point. If a bond has changed, an atom other than H is over 2 Å from its place, or the slab has gained or lost an atom, it's then relaxed with its back held, which is a sudden quench.", "surface": "The slab was cut from the bulk crystal, with 7 atomic layers and an H-capped back. The lowest 2 layers and their H are held. The p(2×2) buckling stands in for the real face's closely related c(4×2). For this impact it was repeated sideways, to 2 times the area and thickened by 2.7 Å of its crystal. The cell is Si₁₄₄H₃₂, over 236 Å², and 11.9 Å thick. Here only 64 atoms count as its back, and the rest are free.", "known_errors": "This is one trajectory, and no yield or mean. The first collision changes smoothly with the aim and the energy, but what leaves and what damage stays can change wholly with a shift of a few tenths of an Å, as a real surface's vibrations would bring. The surface is undamaged, where one under a plasma is soon disordered. The electrons stay in their ground state, so an ion's neutralisation energy and any heating of the electrons are left out. Along the part of its path that lies no more than 1 Å outside the slab, Lindhard and Scharff's formula puts the projectile's loss to them at 2.8 eV (11% of its energy), which is only a rough guide for so slow an atom. The usual cells' sizes and frictions were tested with the learned potential NEP89 and a ZBL repulsion, on 780 impacts of Ar at 25 to 75 eV on 13 surfaces, against cells of about 800 to 1,500 atoms, which for the amorphous ones were wider but no deeper. The projectile's fate was the same in 97%, and the energy that it kept differed by a mean 0.4% of the impact's. Where either cell lost an atom off its top, both lost as many in about 70%. The counts of broken bonds differed by 28% of their mean. This sort of impact hasn't been checked against measurements.", "depths": "Depths count down from the host's top, which is the highest atom of its own elements in the slab at rest, outside any loose molecule, and are negative above that. Bonds are judged by distance.", "first_atoms_near_the_line_of_flight_in_r²SCAN": [{"atom": "Si", "depth_Å": 0.0, "off_the_line_by_Å": 1.79, "bonded_to": "3 Si", "its_shortest_bond_Å": 2.32}, {"atom": "Si", "depth_Å": 1.43, "off_the_line_by_Å": 0.84, "bonded_to": "4 Si", "its_shortest_bond_Å": 2.33}, {"atom": "Si", "depth_Å": 2.67, "off_the_line_by_Å": 1.49, "bonded_to": "4 Si", "its_shortest_bond_Å": 2.38}, {"atom": "Si", "depth_Å": 4.08, "off_the_line_by_Å": 1.92, "bonded_to": "4 Si", "its_shortest_bond_Å": 2.37}], "outcome_in_r²SCAN": "The F stays, and once relaxed lies 4.0 Å beneath the host's top, bonded to 1 Si (1.65 Å). Nothing leaves within 581 fs. Once relaxed, atoms of the slab that have moved by over 1 Å: 4 Si (the deepest began 3.0 Å beneath the host's top). The furthest move is 2.15 Å. Bonds between its remaining atoms that are broken: 4 Si–Si. New ones: 6 Si–Si (2.30 to 2.64 Å).", "the_trajectory_in_r²SCAN": {"fs": 581, "steps": 286, "the_projectile's_greatest_depth_Å": 5.54, "its_closest_approaches_Å": {"Si": 1.22}, "greatest_kinetic_energy_of_one_of_the_slab's_atoms_eV": {"Si": {"in_the_trajectory": 8.32, "from_a_head-on_collision_of_two_free_atoms": 24.07}}, "where_the_energy_is_at_the_end_eV": {"the_motion_of_all_that_left": 0.0, "the_motion_of_all_that_stayed": 8.02, "potential_energy": 4.93, "taken_up_by_friction": 11.89, "lost_in_changes_of_electronic_state": 0.06, "lost_by_the_total's_error": 0.1}, "some_steps": {"columns": ["fs", "the projectile's depth, Å", "its kinetic energy, eV", "its nearest atom, Å", "the slab's kinetic energy, eV", "the potential energy, eV"], "rows": [[0.6, -2.81, 26.0, "Si 3.33", 0.0, -0.99], [4.4, -2.18, 26.55, "Si 2.82", 0.0, -1.55], [8.2, -1.55, 27.48, "Si 2.35", 0.02, -2.49], [12.0, -0.92, 28.22, "Si 1.96", 0.06, -3.28], [15.7, -0.29, 27.54, "Si 1.70", 0.08, -2.62], [19.5, 0.34, 24.33, "Si 1.40", 0.17, 0.49], [22.6, 0.77, 16.98, "Si 1.22", 2.89, 5.2], [24.0, 0.93, 16.0, "Si 1.27", 5.64, 3.39], [62.9, 3.23, 8.04, "Si 1.88", 10.59, 6.4], [183.7, 5.39, 0.34, "Si 1.73", 7.58, 15.48], [401.8, 4.34, 0.41, "Si 1.86", 7.59, 9.78], [560.2, 3.61, 0.26, "Si 1.57", 7.14, 6.2]]}}, "the_hardest_collision": {"about": "The step with the greatest force on the projectile, before anything had left. Its potential energy counts from the slab at rest and the projectile far away, and is a single point in each method on r²SCAN's structures. ", "fs": 22.6, "depth_Å": 0.77, "nearest_atom": "Si", "distance_Å": 1.22, "r²SCAN_force_eV_per_Å": 42.1, "the_projectile's_kinetic_energy_eV": 16.98, "potential_energy_eV": {"r²SCAN": 5.19, "r²SCAN+rVV10": 5.12, "PBEsol": 4.62, "RPBE": 5.84}, "the_methods'_spread": "1.22 eV, which is 5% of the impact's energy"}, "afterwards": {"about": "The slab was relaxed in r²SCAN to forces of 0.05 eV/Å, which can leave a few tenths of an eV of strain. The lasting energy is that of this slab over the untouched slab's and the free projectile's. The other methods' are single points on r²SCAN's structures. One k-point couples the damage to its periodic images, so each method's value includes +0.87 eV, by which a shifted 2×2 mesh changes r²SCAN's on the same structures.", "lasting_energy_eV (negative is downhill)": {"r²SCAN": -1.59, "r²SCAN+rVV10": -1.71, "PBEsol": -2.38, "RPBE": -1.05}, "methods_on_its_sign": "they agree", "starting_places_with_no_like_atom_within_1_Å": "4 Si", "net_moment_before_and_after_μB": [0.0, 1.0], "the_projectile's_place": "1.10 -6.51 -3.99", "the_furthest_moves_of_over_1_Å": ["Si from -0.12 0.83 -1.43 to 1.86 1.19 -0.68", "Si from 0.69 2.89 -0.71 to -0.32 1.80 -0.73", "Si from 1.39 -5.97 -2.98 to 1.99 -5.24 -2.29", "Si from -3.34 1.48 -0.71 to -4.11 1.83 -0.07"]}, "starting_structure": {"about": "36 atoms at and beneath the first contact, relaxed in r²SCAN. All places are in Cartesian Å, with x and y from the aim, and z from the host's top. The line of flight crosses x = y = 0 at z = 1.99.", "cell": [[10.872, 10.872, 0.0], [-10.872, 10.872, 0.0], [0.0, 0.0, 25.9]], "r²SCAN_gap_on_these_k-points_eV": 0.43, "atoms": ["Si -1.78 -0.08 0.00", "Si -0.88 4.45 -0.01", "Si 4.55 -0.98 -0.01", "Si -4.76 -2.54 -0.70", "Si 0.69 2.89 -0.71", "Si 2.09 -3.95 -0.71", "Si -3.34 1.48 -0.71", "Si -0.12 0.83 -1.43", "Si -2.70 -1.73 -1.43", "Si 2.74 3.70 -1.44", "Si 2.91 -1.90 -1.45", "Si -2.53 3.54 -1.45", "Si 0.04 -4.76 -1.45", "Si -5.40 0.67 -1.45", "Si 5.47 0.67 -1.45", "Si 0.04 6.11 -1.45", "Si -1.33 -3.25 -2.67", "Si 1.39 -0.53 -2.67", "Si 4.11 2.19 -2.68", "Si -1.32 2.18 -2.98", "Si -4.04 -0.53 -2.98", "Si 1.39 4.90 -2.98", "Si 4.11 -3.25 -2.98", "Si 1.39 -5.97 -2.98", "Si 0.05 -1.92 -4.08", "Si 2.73 0.85 -4.08", "Si -2.71 -4.59 -4.08", "Si -2.66 0.81 -4.31", "Si 0.01 3.57 -4.31", "Si 2.77 -4.63 -4.31", "Si -1.27 -0.59 -5.55", "Si 1.41 2.17 -5.55", "Si 1.37 -3.23 -5.55", "Si 4.05 -0.48 -5.55", "Si -4.06 2.20 -5.55", "Si 0.05 0.81 -6.90"]}, "run_times": ["r²SCAN relaxation in VASP (176 atoms): 1,310 s on 32 vCPUs (Intel Xeon).", "single points of a free atom or molecule in VASP, in several spin states (r²SCAN) (1 atoms): 80 s on 16 vCPUs (AMD EPYC).", "a leg of a r²SCAN trajectory in VASP, 11 runs (177 atoms): 1,048 to 7,566 s each on 32 vCPUs (AMD EPYC, Intel Xeon).", "r²SCAN relaxation in VASP, after an impact, 3 runs (177 atoms): 3,830 to 14,575 s each on 32 vCPUs (AMD EPYC, Intel Xeon).", "single points in VASP (r²SCAN, r²SCAN+rVV10, PBEsol, RPBE), 3 runs (176 to 177 atoms): 286 to 1,109 s each on 32 vCPUs (AMD EPYC).", "single points of a free atom or molecule in VASP, in several spin states (r²SCAN, r²SCAN+rVV10, PBEsol, RPBE) (1 atoms): 267 s on 16 vCPUs (AMD EPYC).", "single point in VASP (r²SCAN), 2 runs (176 to 177 atoms): 540 to 2,332 s each on 32 vCPUs (Intel Xeon).", "r²SCAN single point in VASP, with Bader's charges by critic2 (176 atoms): 283 s on 32 vCPUs (AMD EPYC)."]}